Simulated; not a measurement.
{"material": "Pnnm FeSe₂(001) on I-42m Zr₃GeO₈(101)", "family": "junctions of semiconductors and insulators", "design": {"substrate": "Zr3GeO8", "film": "FeSe2", "fit": 1}, "method": "One abrupt interface between two stoichiometric slabs in vacuum, at 0 K, with the film strained to the substrate. Indices are on the axes of each space group's standard setting. Each crystal was relaxed beforehand in r²SCAN+rVV10 in VASP. The learned potential PET-MAD ranked its faces and endings, and with D3 chose the arrangement, and but for magnetic metals and some other magnets set the film's thinning and inner displacements and each slab's far face, which DFT holds as they are. r²SCAN+rVV10 in our DFT code (PAW, 480 eV, dipole correction) relaxed up to 6 Å on each side of the interface, and the same atoms of each slab alone, for up to three pairs of endings. The values are those of the pair with the highest work of separation less the cost of its two cuts, which is the potential's less what the bare slabs gain in DFT. Band edges are those of the unstrained bulk crystals in HSE06, plus any spin–orbit shift, lined up by the atoms' potentials in each slab's middle, and followed to the interface along any field there. The spin–orbit shifts of Zr₃GeO₈ and FeSe₂ are from r²SCAN in VASP.", "check_against_measurements": {"summary": "The valence offsets were compared with published measurements on 103 pairs, whatever face was measured, and the conduction offsets on 40, many of them derived from measured gaps. They were 0.91 and 0.93 eV off (root mean square). Half of the valence offsets were within 0.38 eV, but 19 missed by over 1 eV, and the worst by 3.9 eV. Sorted afterwards, those with a face that is said to be made neutral by a partly filled plane, or with a warning of a field, did no better than predicting no change, and those with a gap of over 6 eV were about 1.2 eV off. The work and the dipole are unchecked. About a fifth of the library was added after this comparison: most of its magnets, ordered alloys and semimetals, every crystal of over 24 atoms, and those with Pr, Nd or a noble gas.", "properties": {"valence offset": {"bar": "missed, with a mean error in a change of 0.92 eV, against a bar of 0.35 and 1.76 for predicting no change", "least_change_taken_as_resolved": "0.95 eV"}, "conduction offset": {"bar": "missed, with a mean error in a change of 0.70 eV, against a bar of 0.35 and 1.42 for predicting no change", "least_change_taken_as_resolved": "0.95 eV"}}}, "known_limit": "Our DFT code often warns that a k-mesh, which is shifted off Γ, lacks the crystal's symmetry. For 107 bulk crystals with that warning, the HSE06 gaps were within 0.1 eV of VASP's. Its effect on the slabs is untested.", "warnings": ["Nothing tests how far the two crystals would react in time, or whether this interface could be grown. Other faces, endings or oxygen contents can give very different values."], "caution": "Some of these results are doubtful; see the notes after them.", "substrate": {"formula": "Zr3GeO8", "space_group": "I-42m", "lattice_lengths_A": [5.009, 5.009, 10.454], "face": "(101)", "cells_in_the_ending": 1, "outer_planes_before_relaxing": "ZrO, O at 0.3 Å, ZrO at 1.2 Å, O₂ at 1.8 Å", "on_the_relaxed_bare_face": "each element's outermost atom lies at a depth of 0.0 Å for O, 0.6 Å for Zr and 2.7 Å for Ge", "hse06_gap_eV": 5.72, "r2scan_rvv10_gap_without_spin_orbit_coupling_eV": 4.58, "spin_orbit_coupling_included": true, "bare_ionisation_energy_eV": 7.44, "bare_electron_affinity_eV": 1.73}, "film": {"formula": "FeSe2", "space_group": "Pnnm", "lattice_lengths_A": [4.77, 5.745, 3.572], "face": "(001)", "cells_in_the_ending": 1, "outer_planes_before_relaxing": "FeSe₂, FeSe₂ at 1.8 Å", "on_the_relaxed_bare_face": "each element's outermost atom lies at a depth of 0.0 Å for Se and 0.4 Å for Fe", "note": "The lattice lengths are the unstrained crystal's, and the bare levels the strained film's.", "hse06_gap_eV": 1.55, "r2scan_rvv10_gap_without_spin_orbit_coupling_eV": 0.79, "spin_orbit_coupling_included": true, "bare_ionisation_energy_eV": 5.71, "bare_electron_affinity_eV": 4.16}, "fit": "2 cells of FeSe₂(001) on 2 of Zr₃GeO₈(101), with [100] along [010], in 58.1 Å² and 174 atoms; the film is strained by +5.0% and +0.9% in the plane and −1.6% along its normal", "values": {"valence_offset_eV": 2.24, "conduction_offset_eV": -1.92, "work_of_separation_J_per_m2": 1.04, "shortest_distance_across_A": 1.88, "interface_dipole_eV": 0.5, "alignment": "straddling (type I), with the lower conduction edge in FeSe₂ and the higher valence edge in FeSe₂"}, "standard_errors": {}, "definitions": {"valence_offset_eV": "The film's valence edge less the substrate's.", "conduction_offset_eV": "The film's conduction edge less the substrate's.", "work_of_separation_J_per_m2": "The energy to part the interface into two relaxed slabs, with the film still strained.", "shortest_distance_across_A": "The shortest distance between an atom of the substrate and one of the film.", "interface_dipole_eV": "How far joining raises the film's levels against the substrate's, from where a common vacuum level puts them."}, "search": ["the learned potential PET-MAD, with D3's dispersion, relaxed 48 placings of 3 pairs of endings, and has a work of separation of 1.04 J/m² for this one", "Zr₃GeO₈ ends, before relaxing and in one cell of its face, in ZrO, O at 0.3 Å, ZrO at 1.2 Å, O₂ at 1.8 Å", "FeSe₂ ends, before relaxing and in one cell of its face, in FeSe₂, FeSe₂ at 1.8 Å"], "other_endings": ["in the same DFT with Zr₃GeO₈ ending in ZrO, O₂ at 0.8 Å, Ge at 1.4 Å, O₂ at 2.0 Å, which ranks 0.04 J/m² behind: valence offset +2.38 eV, conduction offset −1.78 eV, dipole +0.81 eV and work of separation 0.99 J/m², with a bare ionisation energy of 7.28 eV for Zr₃GeO₈ and Fe–O nearest across (its joined cell's furthest atom, of O, moved 0.52 Å; less sure, for next to no gap in the joined cell and states deep in a bare slab's gap)", "in the same DFT with Zr₃GeO₈ ending in O, ZrO at 0.6 Å, ZrO at 1.5 Å, O at 1.8 Å (the cut goes through a plane of O₂, and leaves it partly filled, with O), which ranks 0.08 J/m² behind: valence offset +1.94 eV, conduction offset −2.23 eV, dipole +0.24 eV and work of separation 1.12 J/m², with a bare ionisation energy of 7.40 eV for Zr₃GeO₈ and Fe–O nearest across (its joined cell's furthest atom, of O, moved 0.88 Å; less sure, for next to no gap in the joined cell and states deep in a bare slab's gap)"], "bonding": "shortest distance across 1.88 Å (Fe–O, the film's atom first); contacts within 1.17 times their covalent radii and 0.7 Å of both atoms' shortest: Fe–O 5.2 per nm² at 1.88–2.24 Å, Se–Zr 6.9 per nm² at 2.70–3.09 Å", "structure": {"cell_A": [[5.009, 0.0, 0.0], [0.0, 11.592, 0.0], [0.0, 0.0, 53.76]], "symbols": "O Zr O O Ge O O Zr O O Zr O O Zr O O Ge O O Zr O O Zr O O Zr O O Ge O O Zr O O Zr O O Zr O O Ge O O Zr O O Zr O O Zr O O Ge O O Zr O O Zr O O Zr O O Ge O O Zr O O Zr O O Zr O O Ge O O Zr O O Zr O O Zr O O Ge O O Zr O O Zr O Fe Se Se Fe Se Se Fe Se Se Fe Se Se Fe Se Se Fe Se Se Fe Se Se Fe Se Se Fe Se Se Fe Se Se Fe Se Se Fe Se Se Fe Se Se Fe Se Se Fe Se Se Fe Se Se Fe Se Se Fe Se Se Fe Se Se Fe Se Se Fe Se Se Fe Se Se Fe Se Se Fe Se Se Fe Se Se Fe Se Se", "substrate_atoms": 96, "positions_from_the_learned_potential_A": [[3.51, 4.93, 6.75], [2.34, 0.66, 7.34], [4.05, 1.69, 7.31], [1.6, 2.64, 7.52], [2.52, 4.11, 7.95], [1.15, 5.18, 8.47], [1.38, 0.51, 9.02], [4.9, 1.92, 9.09], [3.58, 3.72, 9.36], [0.99, 3.23, 10.25], [5.0, 5.12, 10.47], [3.56, 1.24, 10.49], [1.22, 0.78, 11.48], [2.47, 2.7, 11.56], [4.02, 4.03, 12.03], [1.44, 4.87, 12.12], [0.0, 0.39, 12.68], [3.94, 1.69, 13.24], [1.52, 2.54, 13.34], [0.0, 3.82, 13.81], [1.07, 0.0, 14.05], [0.99, 5.34, 14.77], [2.5, 1.47, 14.94], [3.49, 3.39, 15.11], [1.07, 2.93, 15.83], [2.5, 4.91, 16.07], [1.52, 0.39, 16.55], [3.94, 1.24, 16.64], [0.0, 2.55, 17.2], [3.94, 3.86, 17.76], [1.52, 4.7, 17.85], [2.5, 0.19, 18.33], [1.07, 2.17, 18.57], [3.45, 1.72, 19.34], [2.53, 3.65, 19.43], [3.53, 5.55, 19.65], [1.15, 5.16, 20.33], [4.97, 1.25, 20.59], [1.38, 2.7, 21.13], [3.9, 3.4, 21.22], [0.26, 4.44, 21.66], [1.64, 0.33, 22.14], [4.13, 1.16, 22.51], [2.46, 2.38, 22.96], [1.45, 4.32, 22.98], [3.53, 3.6, 24.19], [0.31, 11.51, 23.71], [1.12, 1.71, 24.41], [1.0, 10.72, 6.75], [4.84, 6.45, 7.34], [1.55, 7.49, 7.31], [4.11, 8.43, 7.52], [0.01, 9.9, 7.95], [3.66, 10.98, 8.47], [3.88, 6.3, 9.02], [2.39, 7.72, 9.09], [1.08, 9.52, 9.36], [3.49, 9.02, 10.25], [2.49, 10.92, 10.47], [1.06, 7.04, 10.49], [3.73, 6.58, 11.48], [4.97, 8.5, 11.56], [1.52, 9.82, 12.03], [3.94, 10.67, 12.12], [2.5, 6.18, 12.68], [1.44, 7.49, 13.24], [4.02, 8.34, 13.34], [2.5, 9.62, 13.81], [3.57, 5.8, 14.05], [3.49, 11.14, 14.77], [0.0, 7.26, 14.94], [0.99, 9.19, 15.11], [3.57, 8.73, 15.83], [0.0, 10.7, 16.07], [4.02, 6.19, 16.55], [1.44, 7.04, 16.64], [2.5, 8.35, 17.2], [1.44, 9.65, 17.76], [4.02, 10.5, 17.85], [0.0, 5.99, 18.33], [3.57, 7.96, 18.57], [1.0, 7.5, 19.25], [0.01, 9.44, 19.44], [0.97, 11.37, 19.61], [3.62, 10.89, 20.42], [2.52, 7.1, 20.53], [4.15, 8.24, 21.06], [1.58, 9.16, 20.99], [2.59, 10.39, 21.85], [4.31, 5.82, 22.33], [1.87, 6.96, 22.55], [0.22, 8.28, 22.79], [3.99, 10.1, 22.92], [1.47, 9.79, 23.42], [2.95, 5.58, 23.72], [4.3, 7.59, 24.42], [4.48, 2.36, 46.64], [3.51, 6.09, 47.0], [0.43, 4.43, 47.01], [1.98, 5.26, 45.28], [0.96, 7.37, 45.21], [2.98, 3.15, 45.21], [4.47, 2.36, 43.51], [3.41, 6.01, 43.51], [0.54, 4.51, 43.51], [1.97, 5.26, 41.76], [0.9, 7.41, 41.76], [3.04, 3.11, 41.76], [4.47, 2.36, 40.0], [3.41, 6.01, 40.0], [0.54, 4.51, 40.0], [1.97, 5.26, 38.24], [0.9, 7.41, 38.24], [3.04, 3.11, 38.25], [4.47, 2.36, 36.49], [3.41, 6.01, 36.49], [0.54, 4.51, 36.49], [1.97, 5.26, 34.73], [0.9, 7.41, 34.73], [3.04, 3.11, 34.73], [4.47, 2.36, 32.97], [3.41, 6.01, 32.97], [0.54, 4.51, 32.97], [1.97, 5.26, 31.22], [0.9, 7.41, 31.22], [3.04, 3.11, 31.22], [4.49, 2.36, 29.45], [3.43, 5.99, 29.52], [0.53, 4.47, 29.49], [2.0, 5.2, 27.8], [0.98, 7.35, 27.78], [3.08, 3.09, 27.66], [4.64, 2.44, 25.88], [3.55, 5.97, 26.31], [0.6, 4.57, 26.01], [4.48, 8.16, 46.64], [3.51, 0.29, 47.0], [0.43, 10.23, 47.01], [1.98, 11.05, 45.28], [0.96, 1.57, 45.21], [2.98, 8.95, 45.21], [4.47, 8.16, 43.51], [3.41, 0.21, 43.51], [0.54, 10.31, 43.51], [1.97, 11.06, 41.76], [0.9, 1.61, 41.76], [3.04, 8.91, 41.76], [4.47, 8.16, 40.0], [3.41, 0.21, 40.0], [0.54, 10.31, 40.0], [1.97, 11.06, 38.24], [0.9, 1.61, 38.24], [3.04, 8.91, 38.25], [4.47, 8.16, 36.49], [3.41, 0.21, 36.49], [0.54, 10.31, 36.49], [1.97, 11.06, 34.73], [0.9, 1.61, 34.73], [3.04, 8.91, 34.73], [4.47, 8.16, 32.97], [3.41, 0.21, 32.97], [0.54, 10.31, 32.97], [1.97, 11.06, 31.22], [0.9, 1.61, 31.22], [3.04, 8.91, 31.22], [4.47, 8.16, 29.4], [3.4, 0.24, 29.45], [0.53, 10.34, 29.46], [1.92, 11.09, 27.69], [0.92, 1.65, 27.66], [2.93, 8.96, 27.76], [4.43, 8.08, 26.32], [3.47, 0.3, 25.89], [0.34, 10.28, 26.13]], "relaxed_positions_A": [[3.51, 4.93, 6.75], [2.34, 0.66, 7.34], [4.05, 1.69, 7.31], [1.6, 2.64, 7.52], [2.52, 4.11, 7.95], [1.15, 5.18, 8.47], [1.38, 0.51, 9.02], [4.9, 1.92, 9.09], [3.58, 3.72, 9.36], [0.99, 3.23, 10.25], [5.0, 5.12, 10.47], [3.56, 1.24, 10.49], [1.22, 0.78, 11.48], [2.47, 2.7, 11.56], [4.02, 4.03, 12.03], [1.44, 4.87, 12.12], [0.0, 0.39, 12.68], [3.94, 1.69, 13.24], [1.52, 2.54, 13.34], [0.0, 3.82, 13.81], [1.07, 0.0, 14.05], [0.99, 5.34, 14.77], [2.5, 1.47, 14.94], [3.49, 3.39, 15.11], [1.07, 2.93, 15.83], [2.5, 4.91, 16.07], [1.52, 0.39, 16.55], [3.94, 1.24, 16.64], [0.0, 2.55, 17.2], [3.94, 3.86, 17.76], [1.52, 4.7, 17.85], [2.5, 0.19, 18.33], [1.07, 2.17, 18.57], [3.47, 1.71, 19.31], [2.51, 3.64, 19.45], [3.53, 5.55, 19.66], [1.12, 5.15, 20.34], [4.99, 1.25, 20.58], [1.43, 2.64, 21.07], [3.89, 3.41, 21.22], [0.16, 4.54, 21.67], [1.62, 0.34, 22.12], [4.12, 1.15, 22.48], [2.43, 2.31, 22.92], [1.35, 4.21, 22.95], [3.48, 3.56, 24.21], [0.31, 11.5, 23.71], [1.08, 1.73, 24.37], [1.0, 10.72, 6.75], [4.84, 6.45, 7.34], [1.55, 7.49, 7.31], [4.11, 8.43, 7.52], [0.01, 9.9, 7.95], [3.66, 10.98, 8.47], [3.88, 6.3, 9.02], [2.39, 7.72, 9.09], [1.08, 9.52, 9.36], [3.49, 9.02, 10.25], [2.49, 10.92, 10.47], [1.06, 7.04, 10.49], [3.73, 6.58, 11.48], [4.97, 8.5, 11.56], [1.52, 9.82, 12.03], [3.94, 10.67, 12.12], [2.5, 6.18, 12.68], [1.44, 7.49, 13.24], [4.02, 8.34, 13.34], [2.5, 9.62, 13.81], [3.57, 5.8, 14.05], [3.49, 11.14, 14.77], [0.0, 7.26, 14.94], [0.99, 9.19, 15.11], [3.57, 8.73, 15.83], [0.0, 10.7, 16.07], [4.02, 6.19, 16.55], [1.44, 7.04, 16.64], [2.5, 8.35, 17.2], [1.44, 9.65, 17.76], [4.02, 10.5, 17.85], [0.0, 5.99, 18.33], [3.57, 7.96, 18.57], [1.01, 7.49, 19.24], [0.01, 9.43, 19.46], [0.96, 11.36, 19.6], [3.59, 10.87, 20.4], [2.53, 7.11, 20.55], [4.14, 8.22, 21.06], [1.57, 9.15, 21.0], [2.59, 10.39, 21.86], [4.24, 5.84, 22.45], [1.84, 6.9, 22.54], [0.27, 8.3, 22.83], [4.03, 10.11, 22.88], [1.54, 9.84, 23.41], [2.76, 5.43, 23.75], [4.72, 7.93, 24.6], [4.55, 2.48, 46.6], [3.59, 6.21, 46.95], [0.51, 4.55, 46.96], [2.05, 5.38, 45.23], [1.04, 7.49, 45.16], [3.06, 3.27, 45.16], [4.55, 2.48, 43.46], [3.48, 6.13, 43.46], [0.61, 4.63, 43.46], [2.05, 5.38, 41.71], [0.98, 7.53, 41.71], [3.11, 3.23, 41.71], [4.55, 2.48, 39.95], [3.48, 6.13, 39.95], [0.61, 4.63, 39.95], [2.05, 5.38, 38.19], [0.98, 7.53, 38.19], [3.11, 3.23, 38.2], [4.55, 2.48, 36.44], [3.48, 6.13, 36.44], [0.61, 4.63, 36.44], [2.05, 5.38, 34.68], [0.98, 7.53, 34.68], [3.11, 3.23, 34.68], [4.55, 2.48, 32.93], [3.48, 6.13, 32.92], [0.61, 4.63, 32.92], [2.05, 5.38, 31.17], [0.98, 7.53, 31.17], [3.11, 3.23, 31.17], [4.56, 2.48, 29.39], [3.52, 6.1, 29.46], [0.62, 4.59, 29.44], [2.11, 5.33, 27.74], [1.1, 7.45, 27.77], [3.16, 3.21, 27.59], [4.67, 2.54, 25.8], [3.61, 6.15, 26.21], [0.71, 4.67, 25.93], [4.55, 8.28, 46.6], [3.59, 0.41, 46.95], [0.51, 10.35, 46.96], [2.05, 11.17, 45.23], [1.04, 1.69, 45.16], [3.06, 9.07, 45.16], [4.55, 8.28, 43.46], [3.48, 0.33, 43.46], [0.61, 10.43, 43.46], [2.05, 11.18, 41.71], [0.98, 1.73, 41.71], [3.11, 9.03, 41.71], [4.55, 8.28, 39.95], [3.48, 0.33, 39.95], [0.61, 10.42, 39.95], [2.05, 11.18, 38.19], [0.98, 1.73, 38.19], [3.11, 9.03, 38.2], [4.55, 8.28, 36.44], [3.48, 0.33, 36.44], [0.61, 10.42, 36.44], [2.05, 11.18, 34.68], [0.98, 1.73, 34.68], [3.11, 9.03, 34.68], [4.55, 8.28, 32.93], [3.48, 0.33, 32.92], [0.61, 10.42, 32.92], [2.05, 11.18, 31.17], [0.98, 1.73, 31.17], [3.11, 9.03, 31.17], [4.56, 8.28, 29.34], [3.47, 0.36, 29.41], [0.59, 10.45, 29.43], [1.96, 11.23, 27.7], [0.97, 1.77, 27.6], [2.96, 9.1, 27.73], [4.53, 8.23, 26.45], [3.49, 0.39, 25.86], [0.42, 10.38, 26.17]], "largest_force_eV_per_A": 0.056}, "notes_on_the_results": {"warnings": ["The slab of FeSe₂ carries a field, by which its levels are put 0.17 eV lower at the interface than in its middle. The values are less sure for that.", "Alone, the slab of FeSe₂ has states deep in its gap, as a face that isn't fully reconstructed does. Its bare levels, the dipole and the work may therefore be far from a real surface's, and so may the line-up where the crystals hardly bond.", "The joined cell has next to no gap in r²SCAN, so the offsets depend on how the states there are filled.", "The joined cell has rearranged, moving an atom of O in Zr₃GeO₈ by 1.3 Å, and another search could end elsewhere.", "The crystals have begun to react or mix, and the values include that. These atoms have lost at least half of their shortest bonds to their own crystal, and are bonded to the other: 1 O of Zr₃GeO₈ (from Zr to Fe).", "The comparison with measurements had no search of the whole zone, and took every spin–orbit shift from r²SCAN, so it doesn't test how the edges of FeSe₂ are found here."]}, "run_times": ["structure search with the learned potential PET-MAD and D3 (174 atoms): 656 s on 16 vCPUs (AMD EPYC).", "r²SCAN+rVV10 potentials and edges of a bulk crystal in our DFT code, 2 runs (6 to 12 atoms): 6 to 9 s each on 16 vCPUs (AMD EPYC, Intel Xeon).", "HSE06 band edges of a bulk crystal in our DFT code, 2 runs (6 to 12 atoms): 12 to 13 s each on 16 vCPUs (AMD EPYC).", "r²SCAN+rVV10 relaxation of a slab in our DFT code, 7 runs (78 to 174 atoms): 96 to 2,980 s each on 16 vCPUs (Intel Xeon).", "r²SCAN+rVV10 single point of a slab in our DFT code, 7 runs (78 to 174 atoms): 32 to 373 s each on 16 vCPUs (AMD EPYC, Intel Xeon).", "HSE06 band edges of Zr₃GeO₈, at listed points and over the zone, in our DFT code (12 atoms): 20 s on 16 vCPUs (AMD EPYC).", "HSE06 band edges of FeSe₂, at listed points and over the zone, in our DFT code (6 atoms): 11 s on 16 vCPUs (AMD EPYC)."]}